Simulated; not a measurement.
{"formula": "Y4RuZn3", "space_group": "Pmmm", "property": "plasma frequency and Fermi velocity", "method": {"name": "r²SCAN", "program": "The DFT code and BoltzTraP2 26.3.1", "known_error": "In our tests on 28 metals, its plasma frequencies missed the measured ones by 13% in the median and were mostly too high, most of all in the magnets Fe and FeSn, at 1.7 and 2.6 times the measured."}, "notes": ["BoltzTraP2 interpolated the bands from 1392 irreducible k-points. The sums over the Fermi surface are at 300 K, without spin–orbit coupling. The plasma frequency is Drude's, unscreened. All electrons are taken to have one mean free path λ, which isn't calculated. Correlations that make electrons heavier are left out."], "values": {"plasma_frequency_eV": 3.76, "rms_fermi_velocity_1e5_m_per_s": 3.89, "resistivity_times_mean_free_path_1e-16_ohm_m2": 15.2, "lowest_plasma_frequency_eV": 3.08, "highest_plasma_frequency_eV": 4.25, "resistivity_times_mean_free_path_along_best_axis_1e-16_ohm_m2": 12.6, "resistivity_times_mean_free_path_along_worst_axis_1e-16_ohm_m2": 21.2}, "structure": {"cell": {"a": 3.509, "b": 4.999, "c": 9.944}, "sites": [["Y", "1a", 0, 0, 0], ["Y", "1c", 0, 0, 0.5], ["Y", "2r", 0, 0.5, 0.2345], ["Ru", "1f", 0.5, 0.5, 0], ["Zn", "1h", 0.5, 0.5, 0.5], ["Zn", "2s", 0.5, 0, 0.2512]], "relaxed_in": "r²SCAN", "starting_structure": "a guess, made by putting other elements into another crystal's structure, and relaxing or resizing it with learned potentials"}, "ground_state": {"method": "r²SCAN", "program": "dft", "energy_above_hull_meV_per_atom": 10, "magnetic_order": "none"}, "notes_on_the_results": {"notes": ["The plasma frequency is 4.25 eV along a, 3.87 along b and 3.08 along c, with a root mean square of 3.76. On their own k-mesh, these sums have 0.78 states per eV and atom at the Fermi level.", "The resistivity times λ is 12.6 × 10⁻¹⁶ Ω m² along a, 14.0 along b and 21.2 along c, with a harmonic mean of 15.2."]}, "run_times": {"this_property": ["r²SCAN single point with band energies (8 atoms, 252 k-points, bands at 88 k-points): 19 s on 4 vCPUs (AMD EPYC).", "r²SCAN single point with band energies, 6 runs (8 atoms, 252 k-points): from 8 s (bands at 210 k-points) to 25 s (bands at 1,392 k-points) on 16 vCPUs (AMD EPYC), summing to 80 s.", "BoltzTraP2, band interpolation and Boltzmann transport, 4 runs (8 atoms, 6 bands): from 5 s (88 irreducible k-points) to 17 s (1,392 irreducible k-points) on 4 vCPUs (AMD EPYC), summing to 34 s.", "Together these used 25 vCPU-minutes."]}}